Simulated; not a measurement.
{"reaction": "Co(CO)2(NO) + HI → CoHI(CO)2(NO)", "what": "Oxidative addition in the gas: the metal inserts into the I–H bond of HI.", "about": "One reaction of two uncharged molecules in the gas. The first is a precursor for atomic layer or chemical vapour deposition, a fragment of one or the product of its earlier exchanges, and the other a co-reactant, etchant, by-product or radical that it may meet. Such reactions run where doses overlap, and are only analogues of those on a surface. The reaction was listed by rule, so the same pair may react faster in another way, and its molecules may never have been made. Each is taken as a monomer, though some, such as BH3 and many of Al's, dimerise. Formulas show which atoms are joined, and no multiple bonds.", "method": {"program": "PySCF 2.15.1, in Gaussian basis sets with density fitting. Elements beyond Kr have scalar-relativistic core potentials, and lighter ones no relativity.", "search": "The learned potential OrbMol-v2 searched each molecule's shapes, conformers and spins. It sought the path from random guesses with the bonds half made, and by drawing the free molecules together, and followed each saddle down on both sides. Isomers of one complex are taken to interconvert freely.", "structures": "The lowest few forms of each molecule and the lowest path's saddles were relaxed in ωB97X-D3(BJ), in def2-TZVP with def2-SVP on C and H. So were that path's intermediates, and the reactants' complex and the deepest one where the potential binds them by over 34 kJ/mol, in one whole spin. That functional also gave the harmonic vibrations (by finite differences), the dipoles, the Mayer bond orders and the Hirshfeld charges, whose free atoms are spherical, spin-restricted Hartree–Fock ones.", "energies": "Single points on those structures in def2-TZVPD, with no counterpoise correction. ωB97M-V is the main method, and each molecule has the spin that is lowest in it. Open shells are unrestricted, and so is a singlet saddle, pair's complex or molecule with a partly filled d shell, where ωB97X-D3(BJ) finds that lower. Those states were tested for stability only in that functional, from which the others start. The d⁰ molecules of Cr, Ru and Os were tested too, unless a doubt says otherwise, but are taken as open shells only where all four functionals prefer that by 8 kJ/mol or more, since exact exchange favours it. Other singlet molecules are restricted and untested. r²SCAN has no exact exchange, and usually puts barriers too low. Spin–orbit coupling is left out, but for the levels of free O, OH and halogen atoms, which are from separate first-order PBE0 runs in our DFT code.", "thermal_terms": "Ideal gases at 1 bar, of rigid rotors with unscaled harmonic vibrations, each in one conformer. The entropy of modes under about 100 cm⁻¹ is damped by Grimme's formula. All the methods share these terms.", "rates": "Transition-state theory from the free reactants over each saddle, with Eckart's tunnelling. That is in series with their meeting, as hard spheres 5 Å across, and with the products' parting, by detailed balance with such a meeting (or for a single product, with its falling apart at kT/h). They're forward rates, in the limit of high pressure, with any complex in a steady state. An error of 10 kJ/mol changes one eightfold at 300 °C. The shared entropies' error can be tenfold too, and isn't in the spread."}, "known_errors": ["Against measurements on small molecules, ωB97M-V missed three of our five marks. Its reaction enthalpies are off by 7 kJ/mol on average (8%) in 27 cases with no transition metal, which passed, and by 20 (24%) in 14 with one, which missed. Its 16 rates of abstraction are off threefold on average, which passed. Its 12 other rates are off twentyfold, and their changes between like cases by 106%, which missed. The worst are its only two of transition metals: Ti(NMe2)4 with NH3 is ten million times too slow, for no known reason, and Fe(CO)4 with H2, which changes spin, 20,000 times too fast. Its 20 activation energies are off by 7 kJ/mol (42%), which missed. In that order CCSD(T), which lacks that Ti case, is off by 6%, 16%, elevenfold, eightfold and 21%. Four more cases have no calculated rate. Nearly all the rates are of silanes and germanes, and none is of Mo, W, Ru, Rh or Ir, nor of an exchange between centres, a silylation, an addition to an oxo or a transfer of O.", "In 47 random cases with a rate, most of them small, a separate search from other random starts gave one over ten times higher in 1 (2%), by 300,000 times, and over ten times lower in 2.", "DFT refines only the potential's lowest saddle for a stage, unless that fails. "], "molecules": {"Co(CO)2(NO)": {"spin": "singlet", "charges_e": ["Co +0.10"], "dipole_D": 2.13, "symmetry_number": 1}, "HI": {"spin": "singlet", "reacting_bonds": ["I–H 1.61 Å, order 0.99"], "charges_e": ["I -0.06"], "dipole_D": 0.51, "symmetry_number": 1}, "CoHI(CO)2(NO)": {"spin": "singlet", "other_spins_over_it_kJ_mol": {"triplet": {"ωB97M-V": 32.8, "PW6B95-D3(BJ)": 43.7, "PBE0-D3(BJ)": 54.7, "r²SCAN-D4": 118.4}}, "reacting_bonds": ["Co–I 2.55 Å, order 0.82", "Co–H 1.46 Å, order 0.77"], "charges_e": ["Co -0.01"], "dipole_D": 3.54, "symmetry_number": 1}}, "the_parted_bond_in_the_product": "I–H 4.01 Å, order 0.04", "reaction_enthalpy_at_298_K_kJ_mol": {"ωB97M-V": -60.5, "PW6B95-D3(BJ)": -56.8, "PBE0-D3(BJ)": -61.0, "r²SCAN-D4": -89.3, "range": "32.5 kJ/mol, 49% of their mean size", "signs": "agree"}, "of_which_zero_point_kJ_mol": 11.8, "reaction_entropy_at_298_K_J_mol_K": -155.3, "ωB97M-V_reaction_free_energy_at_1_bar_kJ_mol": {"100 °C": -2.1, "200 °C": 14.1, "300 °C": 30.3, "400 °C": 46.5}, "paths": [{"whole_spin": "singlet", "tries": 64, "path": "The lowest found. A lower one may exist.", "stages": [{"no_saddle_in_DFT": "On the potential the free reactants can fall together into the product with no barrier. ωB97X-D3(BJ) single points at 22 places on that approach, from +14 to -56 kJ/mol over those molecules in their lowest spins, rise by 4 kJ/mol, so there may be a barrier of up to about that, but a search from their top found no saddle of this reaction."}], "lowest_complexes_found": [{"what": "the reactants' complex", "enthalpy_over_the_free_reactants_at_298_K_kJ_mol": {"ωB97M-V": -44.0, "PW6B95-D3(BJ)": -45.4, "PBE0-D3(BJ)": -51.8, "r²SCAN-D4": -68.0, "range": "24.0 kJ/mol, 46% of their mean size", "signs": "agree"}, "entropy_at_298_K_J_mol_K": -128.2, "parting": ["I–H 1.61 Å, order 0.96"], "forming": ["Co–I 2.63 Å, order 0.47", "Co–H 3.36 Å, order 0.00"], "charge_on_the_first_reactants_atoms_e": -0.22, "spin_on_them": 0.02}]}], "rates": {"no_saddle": "The methods enter only by the reaction's free energy, so their agreement says nothing of the rate's error.", "°C": [100, 200, 300, 400], "log10_rate_constant_cm3_per_molecule_and_s": {"ωB97M-V": [-9.6, -9.5, -9.6, -9.8], "PW6B95-D3(BJ)": [-9.6, -9.5, -9.6, -9.9], "PBE0-D3(BJ)": [-9.6, -9.5, -9.6, -9.8], "r²SCAN-D4": [-9.6, -9.5, -9.5, -9.4], "range": [0.0, 0.0, 0.1, 0.5]}, "ωB97M-V_log10_chance_per_collision": [0.0, 0.0, -0.1, -0.3], "ωB97M-V_limited_at_300_°C_by": "the reactants' meeting, so this is only a ceiling, and the need to line up can make the real rate far lower"}, "doubts": ["A single product has to lose its energy in collisions, so at a reactor's low pressure the rate can be far lower, or the product may fall apart in another way.", "Some of these results are doubtful; see the notes after them."], "notes_on_the_results": {"doubts": ["Co(CO)2(NO) mixes spins (⟨S²⟩ is 1.15 in ωB97M-V, for 0), so one determinant describes it poorly, and nothing was projected out.", "CoHI(CO)2(NO) mixes spins (⟨S²⟩ is 0.43 in ωB97M-V, for 0), so one determinant describes it poorly, and nothing was projected out.", "A complex mixes spins (⟨S²⟩ is 1.00 in ωB97M-V, for 0), so one determinant describes it poorly, and nothing was projected out.", "A stage of the singlet path has no saddle in DFT, and its rate takes that stage to be no bottleneck.", "The product's values are for its lowest isomer, whose new ligands are 176° apart. The path may end in a higher isomer that has them side by side, and no way between the two was sought."]}, "run_times": ["search over shapes, conformers and spins, with the learned potential OrbMol-v2, 3 runs (2 to 9 atoms): 7 to 28 s each on 4 vCPUs (AMD EPYC, Intel Xeon).", "ωB97X-D3(BJ) relaxations and vibrations, and single points in four functionals, in PySCF, 2 runs (7 to 9 atoms): 917 to 5,324 s each on 16 vCPUs (AMD EPYC, Intel Xeon).", "ωB97X-D3(BJ) relaxations and vibrations, and single points in four functionals, in PySCF (2 atoms): 11 s on 4 vCPUs (AMD EPYC).", "search for a reaction's path, with the learned potential OrbMol-v2 (9 atoms): 119 s on 16 vCPUs (AMD EPYC).", "ωB97X-D3(BJ) single points along a path, and a saddle search from its top, in PySCF (9 atoms): 5,887 s on 8 vCPUs (AMD EPYC).", "ωB97X-D3(BJ) relaxation of a complex, its vibrations, and single points in four functionals, in PySCF (9 atoms): 2,387 s on 8 vCPUs (AMD EPYC)."]}